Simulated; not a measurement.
{"film": "amorphous InGaZnO₄ of low density (5.53 g/cm³)", "defect": "one F in place of an O", "series": "F atoms in place of O in amorphous InGaZnO₄ of low density (5.53 g/cm³), from site to site", "method": "Plane-wave PAW DFT in our DFT code, at the one k-point (¼, ¼, ¼) and at the film's own fixed lattice. r²SCAN found the structures, with the middle of a smooth cutoff at 330 eV in the searches and then at 540 eV. HSE06, DD-PBE0 and HISS are single points at those structures, at 510 eV. DD-PBE0 has 1/ε∞ = 0.292 of exact exchange, by the film's calculated ε∞, and HISS is a double range-separated hybrid. An even number of electrons was relaxed without spin, and then tested for a lower magnetic state in r²SCAN, but not in the hybrids. \"HSE06, relaxed\" is no single point, but has each structure converged again in HSE06. At each charge DFT relaxed starting structures about the site. Where a first round of those gave a form of the wanted sort, with an even number of electrons, a learned potential proposed more. The lowest form of that sort was taken, which needn't be the lowest in the cell. Where hops were searched, it then settled, step by step, into any lower minimum that it reaches with its charge kept, either over less than 0.2 eV or, if that minimum is no hop away, by a way no higher than its lowest hop. The film wasn't annealed about it. At +1 it's the ion F⁻ at the chosen O's site, or within 2.5 Å of it. At −1, r²SCAN searched for a form that traps two further electrons on metals, of which one lies within 4.2 Å of that site or of the ion. Where there is none, or the level (+1/−1) lies over the conduction edge, it's a shallow donor as far as this search shows, and any such trap is at most metastable. Its starts had the ion at or beside its site, so that form and level are for an ion that has had no time to diffuse away. Parting into a neutral vacancy and a distant ion is often lower, and is estimated apart, where both were calculated. That adds the vacancy's formation energy to that of the added ion that is its cell's lowest in r²SCAN, with no interaction or barrier. Charge 0 wasn't searched, since all three traps of one electron that we tested gave it to the band in a larger cell. A hop moves the defect by over 1.5 Å, or changes which anions are bonded to each other. It keeps its charge all the way, and in r²SCAN has a barrier back of at least 0.15 eV. Ways on which the charge leaves for a band weren't aimed at, and don't count. A move of under 2.5 Å counts only if the ion both loses a metal and gains one. Changing places with an O was hardly searched. A hop may only cross the void that it's in, and leaving that can take several times as much, so the lowest doesn't show how mobile it is. Its hops were aimed at places between the film's atoms. Most leave its own site vacant, though an O may move in. Those by way of a second vacancy, which may be far lower, weren't searched. A hop's barrier is r²SCAN's highest saddle over the start, with no zero-point energy or correction for images. Where it has several, those within 0.1 eV of that one were tested too, and some lower ones, as where its prefactor is large. Its rate adds the waiting time over any of them that lengthens the wait by a quarter or more in some method. An untested one may still be the slowest. A rate is along that one way, and counts no time in any minimum but the start. A hop's end may fall further. A single hop may be undone, so these aren't the activation energies of diffusion. Climbing-image nudged elastic bands (NEBs) ran towards the likeliest neighbouring minima. A saddle was sought at each hump, and any that converged was relaxed down both sides, until saddles, or NEBs with no hump, joined the two ends, or a few rounds had run. The lowest hops found are given, with each sort of end in turn. Rates are from harmonic transition-state theory with quantum modes and no thermal expansion, times Skodje and Truhlar's tunnelling factor for a parabolic barrier. A prefactor is one saddle's rate divided by exp(−barrier/kT), so it includes the zero-point energy, which the barrier leaves out. Every method's rate has r²SCAN's prefactor, in which any other mode within 15 cm⁻¹ of zero counts as 15. The modes are the whole cell's, at the lower cutoff. Structures and charges are r²SCAN's. A way that was still unjoined after a few rounds of NEBs was dropped, unless those put it under every joined hop, in which case more were run. In, Ga and Zn count as bonded to O, F or N within 2.65, 2.35 and 2.5 Å, and to Cl within 0.35 more. Two anions are bonded within 2.1 Å, or 2.3 with Cl. A metal's count of O leaves out an added O₂. Its bond to O is broken or made if it passes that length by 0.15 Å on both sides.", "film's_making": "The film is modelled by 8 cubic, periodic and stoichiometric cells of 168 atoms, with no surface and no hydrogen of their own. A learned potential cooled each from a melt, at 10 K/ps from 1,900 to 700 K, in a swollen box that it then released, which left it less dense, with wider voids. r²SCAN relaxed the cells to zero pressure, though a cube keeps a shear stress of about 1 GPa, and aged them: it put a vacancy (neutral, and +2) or a proton at each O, or a hydride beside each metal atom, relaxed, undid that and relaxed again, and kept any form that was over 0.04 eV lower with no O–O or metal–metal bond. A wider search can still find lower ones. A sputtered or ALD film isn't made so, and its structure may differ.", "known_errors": "At 14 sites of seven such defects in two compositions, r²SCAN's search was repeated with about twice the starts and paths. Two, of F and Cl in an O's place, found lower starts and hadn't ended. Of the others' 14 lowest barriers, eight stayed within 0.05 eV, and six fell, by 3 to 23%, so a lower hop is often missed. Converged again in cells four times as large, in r²SCAN at the lower cutoff, 13 barriers moved by 0.06 eV (root mean square; 4% of their mean), and one of them by about 20%. Another, which moves 26 atoms, didn't converge there. At the same structures, 94 r²SCAN barriers, none of them O₂'s, differed in VASP by 0.05 eV (root mean square; 4% of their mean), and the oxide ion's by 9%. Against the RPA at the same structures, 131 barriers of F, Cl, N₂ and the oxide ion differed by 8% in r²SCAN, 4% in HSE06, 5% in DD-PBE0 and 14% in HISS (root mean squares, over their mean of 1.3 eV). These defects' prefactors weren't tested, and nor was the harmonic approximation.", "lab_check": "We know of no measured barrier or rate that is surely this defect's, so these values are unchecked.", "cell": {"atoms": "In24 Ga24 Zn24 O96", "side_Å": 13.16, "film's_density_g/cm³": 5.53}, "site": "cell 4, site 86 (InGaZn), an O that was chosen at random, apart from its cell's others", "charges": [{"charge": "+1", "start": {"it_is": "a fluoride ion", "its_anions": [{"atom": "F", "its_metals_(and_how_many_O_each_has)": "Ga at 1.88 Å (3 O), Zn at 2.04 Å (4 O), In at 2.35 Å (4 O)", "Bader_charge_e": -0.8}]}, "search": "18 relaxations at neighbouring places, 11 NEBs and 11 saddles, some of which may be the same", "hops": [{"hop": "F changes places with an O", "its_move_Å": 3.02, "its_metals": {"kept": "Ga", "lost": "InZn", "gained": "Ga"}, "from_its_site_at_the_start_and_the_end_Å": [0.2, 3.0], "an_O_ends_within_1_Å_of_where_it_was": true, "saddles_on_the_way": 1, "film's_change": {"furthest_move": "F by 3.02 Å", "move_over_0.5_Å": "1 F, 1 O and 1 Ga", "bonds_broken": "1 Ga–O", "bonds_made": "1 In–O and 1 Zn–O"}, "saddle": {"its_unstable_mode_moves_most": "F", "its_anions": [{"atom": "F", "its_metals_(and_how_many_O_each_has)": "Ga at 1.85 Å (3 O), Ga at 2.18 Å (3 O), Zn at 2.45 Å (5 O)", "Bader_charge_e": -0.79}], "atoms_within_3.5_Å_of_the_moving_F_xyz": "F 0.00 0.00 0.00; Ga 1.59 0.01 0.95; Ga -1.68 -1.04 0.90; O -0.15 -1.77 1.58; Zn 0.49 2.24 -0.86; O -2.54 0.14 -0.13; O 2.16 1.48 -0.05; O -0.84 1.52 -2.04; Zn -1.84 -0.05 -2.04; O -0.74 2.67 0.69; O 2.74 -1.13 0.09; Ga -2.38 1.92 0.51; O 1.76 -0.16 2.78", "imaginary_wavenumber_cm⁻¹": 55}, "end": {"it_is": "a fluoride ion", "its_anions": [{"atom": "F", "its_metals_(and_how_many_O_each_has)": "Ga at 1.91 Å (3 O), Ga at 1.96 Å (3 O)", "Bader_charge_e": -0.79}]}, "end_over_the_start_eV": {"r²SCAN": 0.29, "HSE06": 0.32, "DD-PBE0": 0.35, "HISS": 0.48, "HSE06, relaxed": 0.31}, "barrier_eV": {"r²SCAN": 2.38, "HSE06": 2.53, "DD-PBE0": 2.61, "HISS": 2.85, "HSE06, relaxed": 2.52}, "barrier's_range_across_methods": {"eV": 0.48, "percent_of_their_mean": 18}, "repeats": [{"method": "r²SCAN in VASP 6.6.1, with its usual PAW potentials (In_d, Ga_d, Zn, O and F), at 600 eV and at the same k-point and structures. Where a filled level lies within 0.5 eV of the conduction edge, the lower of a singlet and a triplet is taken. A charged cell's PBEsol start warns of BRMIX, as it begins from neutral atoms.", "barrier_eV": 2.34}], "zero-point_change_eV": -0.07, "rates": {"100 °C": {"prefactor_THz": 180.0, "log10_of_the_rate_per_second": {"r²SCAN": -17.9, "HSE06": -19.9, "DD-PBE0": -21.0, "HISS": -24.3, "HSE06, relaxed": -19.7}, "range_in_decades": 6.4}, "250 °C": {"prefactor_THz": 140.0, "log10_of_the_rate_per_second": {"r²SCAN": -8.8, "HSE06": -10.2, "DD-PBE0": -11.0, "HISS": -13.4, "HSE06, relaxed": -10.1}, "range_in_decades": 4.6}, "400 °C": {"prefactor_THz": 120.0, "log10_of_the_rate_per_second": {"r²SCAN": -3.7, "HSE06": -4.8, "DD-PBE0": -5.5, "HISS": -7.3, "HSE06, relaxed": -4.8}, "range_in_decades": 3.6}}}], "barriers_of_the_other_hops_that_were_found,_in_r²SCAN_at_the_lower_cutoff_eV": [2.49, 2.69, 2.78, 2.89], "notes": ["r²SCAN's search also met a minimum 0.37 eV under the start, with the defect 2.9 Å away and 4 of the atoms moved by over 0.5 Å."]}], "note_on_the_runs": "A run of rough relaxations has up to four, with the time of all and the steps of the longest.", "run_times": ["rough r²SCAN relaxations of a search, in our DFT code, 5 runs (168 atoms): 287 to 1,501 s each on 4 vCPUs (AMD EPYC, Intel Xeon).", "rough r²SCAN bands, with their saddles and descents, in our DFT code, 11 runs (168 atoms): 453 to 6,257 s each on 4 vCPUs (AMD EPYC, Intel Xeon).", "r²SCAN saddle search and single point, in our DFT code (168 atoms): 318 s on 8 vCPUs (AMD EPYC 9755).", "single points in HSE06, DD-PBE0, HISS, with the search for lower states, in our DFT code, 2 runs (168 atoms): 40 to 45 s each on one H100.", "HSE06 saddle search and single point, in our DFT code (168 atoms): 39 s on one H100.", "r²SCAN relaxation and single point, in our DFT code (168 atoms): 360 s on 8 vCPUs (AMD EPYC 9755).", "HSE06 relaxation and single point, in our DFT code (168 atoms): 29 s on one H100.", "the whole cell's rough r²SCAN force constants, by finite differences, in our DFT code, 2 runs (168 atoms): 209 to 218 s each on one H100."]}